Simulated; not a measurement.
{"title": "Diffusion of V through Ta₂AlC, as an interstitial", "series": ["Guests in Ta₂AlC, between the sites", "V in conducting carbides, between the sites"], "method": "Plane-wave PAW DFT in our DFT code, in a neutral periodic cell of the ideal crystal, of fixed size, at 0 K, with no zero-point energy or spin–orbit coupling. The learned potential PET-OMat-S 1.0 proposed starting structures, and gives none of the values. r²SCAN relaxed them with quicker settings: a 2×2×2 k-mesh, a smearing of 0.2 eV, coarser grids, larger cores for a host's late metals, and plane waves that fade out around 390 eV. r²SCAN's energies are single points at those structures, on a 6×6×5 mesh (interpolated from a coarser one) with that cutoff at 390 eV and a search for lower electronic and magnetic states, and are extrapolated from a smearing of 0.1 eV to none. PBEsol, RPBE and optB86b-vdW gave single points on the coarse mesh, with spin only where r²SCAN has moments and with those structures stretched to each one's own lattice, and take r²SCAN's correction for the mesh. Tantalum has 13 valence electrons.", "search": "The potential found 19 forms and tried 83 paths between them. r²SCAN then made 22 relaxations, screened the saddles that could matter by single points, and made 19 climbing-image elastic bands, from bent starts. No saddle's vibrations were calculated. The search lets the guest push out a host atom that stays near, but adds no other defect to the ideal crystal. This is diffusion through the perfect lattice, while in a real film grain boundaries are often much faster.", "definitions": "The migration barrier is the highest saddle of the lowest path found on which the guest can travel without end, over the defect's lowest form. The highest saddle over the guest's own element is the solution energy plus the barrier. The guest comes from body-centred cubic V. The host's formation energy takes its carbon from diamond. A relaxation volume is by how much the defect would swell the crystal at a fixed shape (which the bulk modulus also assumes), and directions are on the conventional cell's three axes.", "known_errors": "Interstitials' barriers in compounds haven't been checked against measurements. In tests, a final mesh 1.6 times as dense moved 9 barriers by 0.01 eV on average (0.4% of their size, and 0.03 eV at most), and 21 vacancies' formation energies by 0.03 eV on average (1.4% of their size, and 0.13 eV at most). Cells of twice the size moved 14 barriers by 0.09 eV on average (3.0% of their size, and 0.39 eV at most), and 12 vacancies' formation energies by 0.07 eV on average (2.3% of their size, and 0.29 eV at most). VASP in our DFT code's place moved 7 barriers by 0.01 eV on average (0.3% of their size, and 0.02 eV at most), and 4 vacancies' formation energies by 0.01 eV on average (0.3% of their size, and 0.02 eV at most). The search can miss a lower path or form. Of 53 routes that a test searched again, twice as hard and with other potentials, 4 ended with a saddle or a resting form over 0.1 eV lower, and 2 with one that much higher, by up to 23% of the barrier. ", "host": {"name": "Ta₂AlC", "structure": "layered MAX phase", "space_group": "P6_3/mmc (194)", "r²SCAN lattice constants, Å": [3.076, 3.076, 13.93], "r²SCAN bulk modulus, GPa": 205, "supercell": "128 sites, at least 12.3 Å from their images", "formation energy, eV per atom": {"r²SCAN": -0.62, "PBEsol": -0.58, "RPBE": -0.56, "optB86b-vdW": -0.57}}, "values": {"migration barrier, eV": {"r²SCAN": 1.0, "PBEsol": 0.88, "RPBE": 0.87, "optB86b-vdW": 0.88}, "solution energy, eV": {"r²SCAN": 2.42, "PBEsol": 2.57, "RPBE": 2.45, "optB86b-vdW": 2.46}, "highest saddle over the guest's own element, eV": {"r²SCAN": 3.42, "PBEsol": 3.45, "RPBE": 3.33, "optB86b-vdW": 3.34}, "directions": "That barrier is for travel within the (0 0 1) plane or any equivalent.", "migration barrier in all three dimensions (an upper bound), eV": {"r²SCAN": 5.84, "PBEsol": 5.57, "RPBE": 5.51, "optB86b-vdW": 5.49}, "agreement": "r²SCAN, PBEsol, RPBE and optB86b-vdW put the migration barrier from 0.87 to 1.00 eV, a spread of 13% of r²SCAN's value."}, "rates": {"about": "Each is log₁₀ of a rate in s⁻¹, as ν exp(−E/kT) with that functional's energy. ν is 4.7 THz, the frequency in a sine-shaped well of the limiting hop's r²SCAN height, length and mass. That leaves out the entropy and the number of equivalent hops, which can add two or more decades, and an error of 0.1 eV is 0.75 decades at 400 °C.", "one interstitial's passages over the highest saddle": {"100 °C": {"r²SCAN": -0.8, "PBEsol": 0.8, "RPBE": 0.9, "optB86b-vdW": 0.8}, "400 °C": {"r²SCAN": 5.2, "PBEsol": 6.1, "RPBE": 6.1, "optB86b-vdW": 6.1}, "800 °C": {"r²SCAN": 8.0, "PBEsol": 8.5, "RPBE": 8.6, "optB86b-vdW": 8.5}}}, "the lowest form, in r²SCAN": {"form": "The guest lies off the sites, 0.92 Å from the nearest. Empty or shared site: Al (0.9 Å from the guest). An atom of Al lies off the sites, 2.31 Å from the guest.", "guest's nearest atoms' distances, Å": {"Al": [2.31, 2.43, 2.62, 2.88], "Ta": [2.64, 2.65, 2.78, 2.78]}, "guest's moment, μB": 0.0, "relaxation volume, Å³": 12.0, "atoms around the guest (x y z from it, Å)": "Al 1.49 -1.77 0.00; Al -1.57 1.86 0.00; Al 1.84 1.87 0.00; Ta -1.38 0.01 2.26; Ta -1.38 0.01 -2.26; Ta 1.73 -0.01 2.19; Ta 1.73 -0.01 -2.19; Al -2.75 -0.87 0.00; Ta 0.18 2.61 -2.18; Ta 0.18 2.61 2.18; Ta 0.19 -2.70 2.20; Ta 0.19 -2.70 -2.20"}, "the highest saddle, in r²SCAN": {"on a hop in which": "an atom of Al moves 1.46 Å, an atom of Al moves 1.46 Å and the guest moves 1.32 Å", "guest's nearest atoms' distances, Å": {"Al": [2.42, 2.42, 2.57, 2.83], "Ta": [2.6, 2.6, 3.07, 3.07, 3.07, 3.07]}, "guest's moment, μB": 1.78, "relaxation volume, Å³": 14.3, "guest's moment in the other methods, μB": {"PBEsol": 0.0, "RPBE": 0.0, "optB86b-vdW": 0.0}, "atoms around the guest (x y z from it, Å)": "Al -2.42 -0.08 0.00; Al 2.42 -0.08 0.00; Al 0.00 -2.57 0.00; Ta 0.00 1.24 -2.29; Ta 0.00 1.24 2.29; Al 0.00 2.83 0.00; Ta -1.52 -1.47 -2.22; Ta -1.52 -1.47 2.22; Ta 1.52 -1.48 -2.22; Ta 1.52 -1.47 2.22"}, "path": {"about": "Energies here are r²SCAN's with the quicker settings, over form A, which is the lowest with the final ones. These hops can be repeated without end, and each round advances the guest by 2.66 Å along [1 -1 0] on average.", "forms": {"A": {"energy, eV": 0.0, "form": "The guest lies off the sites, 0.92 Å from the nearest. Empty or shared site: Al (0.9 Å from the guest). An atom of Al lies off the sites, 2.31 Å from the guest."}}, "hops": [{"from": "A", "to": "A", "in which": "an atom of Al moves 1.46 Å, an atom of Al moves 1.46 Å and the guest moves 1.32 Å", "top, eV": 1.05}, {"from": "A", "to": "A", "in which": "the guest moves 1.38 Å", "top, eV": 0.52}, {"from": "A", "to": "A", "in which": "an atom of Al moves 3.21 Å, an atom of Al moves 1.82 Å and an atom of Al moves 1.82 Å", "top, eV": 0.58}]}, "run_times": ["r²SCAN relaxation of the perfect supercell, in our DFT code (128 atoms): 80 s on 16 vCPUs (AMD EPYC).", "r²SCAN single points at the full cutoff, on the fine mesh with a search for lower electronic states, and on the coarse mesh, in our DFT code (128 atoms): 468 s on 32 vCPUs (AMD EPYC).", "single points in PBEsol, RPBE, optB86b-vdW, in our DFT code (128 atoms): 204 s on 8 vCPUs (AMD EPYC).", "relaxations of a reference crystal or molecule in each functional, in our DFT code, 10 runs (1 to 8 atoms): 4 to 43 s each on 8 vCPUs (AMD EPYC, Intel Xeon).", "a search for forms and paths with the learned potential PET-OMat-S 1.0, which only proposes structures, 2 runs (129 atoms): 2,166 to 2,265 s each on 8 vCPUs (AMD EPYC, Intel Xeon).", "a stretch of the search for the lowest path, which is many r²SCAN relaxations and elastic bands, in our DFT code (129 atoms): 2,118 s on one H100.", "r²SCAN single points at the full cutoff, on the fine mesh with a search for lower electronic states, and on the coarse mesh, in our DFT code, 4 runs (129 atoms): 33 to 57 s each on one H100.", "single points in PBEsol, RPBE, optB86b-vdW, in our DFT code (129 atoms): 77 s on one H100."]}